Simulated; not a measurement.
{"series": "On bare Cr₂O₃(01-12), a reagent converts the oxide: one Cr atom leaves with Cl ligands, and the rest of the reagent stays", "what_changes": "the reagent", "about": "These values are gathered from the members' own records, and the series may have further members that aren't given here. A pair of members is compared in the methods that have both. The methods disagree on it if two put it in opposite orders, each by more than any stated margin, and it's otherwise too close to tell if one is within that margin. Signs are counted likewise. A percentage is null where the mean size is within the margin. Agreement between methods doesn't show that they're right.", "quantities": [{"quantity": "the energy of the conversion, in eV", "methods_and_checks": ["A model of a step in thermal atomic layer etching. Materials and reagents are varied systematically, so this pair needn't be a known or workable etch. Each value is the energy of its equation's right side less the left, so a large positive one is a very unfavourable step. What isn't in square brackets is a gas. Each gas is the one written molecule, though some would condense or form dimers, as those of Al and Ga do strongly. A conversion counts from the free reagent and the bare surface, so it includes the binding of all that stays. The merely adsorbed reagent may lie far lower, so a negative value doesn't show that the oxide is etched. Plane-wave PAW DFT, with no zero-point terms. Learned potentials proposed the structures, r²SCAN+rVV10 converged them, and any other method is a single point on those. RPBE has no dispersion term, so can put a state that dispersion binds, as it does a large adsorbed molecule, far too high. This sort of step hasn't been checked against measurements on surfaces. With two or more ligands on the atom, one search alone can miss a far lower form. "], "members": [{"member": "AlCl₃", "note": "[surface] + AlCl₃ → [converted surface] + CrCl₃.", "r²SCAN+rVV10": 0.38, "HSE06-D3(BJ)": 0.14, "rev-vdW-DF2": 0.21, "RPBE": 0.07, "ωB97M-V": 0.29}, {"member": "BCl₃", "note": "[surface] + BCl₃ → [converted surface] + CrCl₃.", "r²SCAN+rVV10": 1.35, "HSE06-D3(BJ)": 1.24, "rev-vdW-DF2": 1.02, "RPBE": 0.68, "ωB97M-V": 1.29}, {"member": "NbCl₅", "note": "[surface] + NbCl₅ → [converted surface, 2 Cl] + CrCl₃.", "r²SCAN+rVV10": -1.19, "HSE06-D3(BJ)": -1.61, "rev-vdW-DF2": -1.1, "RPBE": -0.84, "ωB97M-V": -1.62}, {"member": "SiCl₄", "note": "[surface] + SiCl₄ → [converted surface, 1 Cl] + CrCl₃.", "r²SCAN+rVV10": 0.43, "HSE06-D3(BJ)": 0.16, "rev-vdW-DF2": 0.37, "RPBE": 0.32, "ωB97M-V": 0.21}, {"member": "TiCl₄", "note": "[surface] + TiCl₄ → [converted surface, 1 Cl] + CrCl₃.", "r²SCAN+rVV10": 0.04, "HSE06-D3(BJ)": -0.32, "rev-vdW-DF2": -0.03, "RPBE": 0.04, "ωB97M-V": -0.17}, {"member": "ZrCl₄", "note": "[surface] + ZrCl₄ → [converted surface, 1 Cl] + CrCl₃.", "r²SCAN+rVV10": -0.14, "HSE06-D3(BJ)": -0.55, "rev-vdW-DF2": -0.19, "RPBE": 0.0, "ωB97M-V": -0.44}], "agreement": {"margin": 0.03, "all methods but RPBE": {"on_each_member's_sign": {"agree": 5, "disagree": 1}, "on_each_pair's_order": {"agree": 14, "disagree": 1}}, "all methods": {"on_each_member's_sign": {"agree": 4, "disagree": 1, "too_close_to_tell": 1}, "on_each_pair's_order": {"agree": 13, "disagree": 1, "too_close_to_tell": 1}}, "HSE06-D3(BJ) against r²SCAN+rVV10": {"on_each_member's_sign": {"agree": 5, "disagree": 1}, "on_each_pair's_order": {"agree": 14, "disagree": 0, "too_close_to_tell": 1}, "mean_difference": -0.302, "mean_absolute_difference_as_percent_of_the_mean_size": 51.3, "mean_absolute_difference_in_changes_between_members_as_percent_of_their_mean_size": 14.6}, "rev-vdW-DF2 against r²SCAN+rVV10": {"on_each_member's_sign": {"agree": 5, "disagree": 0, "too_close_to_tell": 1}, "on_each_pair's_order": {"agree": 15, "disagree": 0}, "mean_difference": -0.0983, "mean_absolute_difference_as_percent_of_the_mean_size": 21.8, "mean_absolute_difference_in_changes_between_members_as_percent_of_their_mean_size": 16.7}, "ωB97M-V against r²SCAN+rVV10": {"on_each_member's_sign": {"agree": 5, "disagree": 1}, "on_each_pair's_order": {"agree": 14, "disagree": 1}, "mean_difference": -0.218, "mean_absolute_difference_as_percent_of_the_mean_size": 37.1, "mean_absolute_difference_in_changes_between_members_as_percent_of_their_mean_size": 16.9}, "RPBE against r²SCAN+rVV10": {"on_each_member's_sign": {"agree": 5, "disagree": 0, "too_close_to_tell": 1}, "on_each_pair's_order": {"agree": 14, "disagree": 0, "too_close_to_tell": 1}, "mean_difference": -0.1, "mean_absolute_difference_as_percent_of_the_mean_size": 44.8, "mean_absolute_difference_in_changes_between_members_as_percent_of_their_mean_size": 44.5}}}]}